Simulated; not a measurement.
{"film": "amorphous Sn–Zn oxide (Sn:Zn = 1:1)", "defect": "an oxygen vacancy", "series": "Oxygen vacancies in amorphous Sn–Zn oxide (Sn:Zn = 1:1), from site to site", "method": "Plane-wave PAW DFT in our DFT code, at the one k-point (¼, ¼, ¼) and at the film's own fixed lattice. r²SCAN found the structures, with the middle of a smooth cutoff at 330 eV in the searches and then at 540 eV. HSE06, DD-PBE0 and HISS are single points at those structures, at 510 eV. DD-PBE0 has 1/ε∞ = 0.263 of exact exchange, by the film's calculated ε∞, and HISS is a double range-separated hybrid. An even number of electrons was relaxed without spin, and then tested for a lower magnetic state in r²SCAN, but in the hybrids only at saddles with a narrow gap. \"HSE06, relaxed\" is no single point, but has each structure converged again in HSE06. At each charge DFT relaxed starting structures about the site, and for a full shell that stayed there a learned potential proposed more. The lowest form at the site was taken, which needn't be the lowest in the cell. Where hops were searched, it then settled, step by step, into any lower minimum that it reaches with its electrons kept, either over less than 0.2 eV or, if that minimum is no hop away, by a way no higher than its lowest hop. Values are for the settled form unless they say otherwise. A vacancy lies at that O site of the perfect film which is left over when all O are matched to those by the least movement, so it can move while trapped electrons stay on some of the same metals. An ionised one often settles at another site, and its main level then includes that move. Annealing, which wasn't done, would let an ionised one find lower sites and the glass close up further about it, and so raise its levels. Where no other start held two electrons, some moved metals or an O by 1 to 3 Å to make room for them, and how fast such a form arises is unknown. A hop moves an O or H by over 1.5 Å to another site, or changes what an H is bonded to. It keeps any trapped electrons at every minimum and saddle on its way, and in r²SCAN has a barrier back of at least 0.15 eV. Its barrier is r²SCAN's highest saddle over the start, with no zero-point energy or correction for images. Where it has several, those within 0.1 eV of that one were tested too, and some lower ones, as where its prefactor is large. Its rate adds the waiting time over any of them that lengthens the wait by a quarter or more in some method. An untested one may still be the slowest. A rate is along that one way, and counts no time in any minimum but the start. A hop's end may fall further. A single hop may be undone, so these aren't the activation energies of diffusion. Climbing-image nudged elastic bands (NEBs) ran towards the likeliest neighbouring minima. A saddle was sought at each hump, and any that converged was relaxed down both sides, until saddles, or NEBs with no hump, joined the two ends, or a few rounds had run. The lowest hops found are given, with each sort of end in turn. Rates are from harmonic transition-state theory with quantum modes and no thermal expansion, times Skodje and Truhlar's tunnelling factor for a parabolic barrier. A prefactor is one saddle's rate divided by exp(−barrier/kT), so it includes the zero-point energy, which the barrier leaves out. Every method's rate has r²SCAN's prefactor, in which any other mode within 15 cm⁻¹ of zero counts as 15. The modes are the whole cell's, at the lower cutoff. Structures and charges are r²SCAN's. A metal counts as bonded to O and to H within 2.6 and 2.35 Å for Sn and 2.5 and 2.25 Å for Zn. A bond to O is broken or made if it passes that by 0.15 Å on both sides. Coordinates are in Å from the O, the vacant site, the H or the middle of two H.", "film's_making": "The film is modelled by 6 cubic and periodic cells of 155 atoms, with no surface and no hydrogen of their own. They're fully oxidised (Sn at +4, Zn at +2), so no cation dopes them, and they have no carriers. A learned potential cooled each from a melt, at 30 K/ps from 1,900 to 700 K, at no pressure. Its cations began mixed at random, and cells so small can't show whether they would separate. r²SCAN relaxed the cells to zero pressure, though a cube keeps a shear stress, mostly of 1 to 2 GPa, and aged them: it put a vacancy (neutral, and +2) or a proton at each O, or a hydride beside each metal atom, relaxed, undid that and relaxed again, and kept forms that were over 0.04 eV lower with no O–O or metal–metal bond. A wider search can still find lower ones. A sputtered or ALD film isn't made so, and its structure may differ.", "known_errors": "A random sample of defects was repeated, across some tens of amorphous oxides of In or Sn with various other cations. At the same structures, 55 r²SCAN barriers differed in VASP by 0.04 eV (root mean square; 5% of their mean). Against the RPA at the same structures, 227 barriers differed by 14% of their mean in r²SCAN, 8% in HSE06, 7% in DD-PBE0 and 18% in HISS (root mean squares). On average r²SCAN's were 7% lower, and HISS's 7% higher. The following tests are of the same methods in amorphous In–Ga–Zn oxides, and not in this film. At 34 sites r²SCAN's search was repeated with twice the effort and another seed. Of their 50 lowest barriers, 37 stayed within 0.05 eV. The rest moved by a median of 24%, and three several-fold, mostly as the defect began in another form. At the full cutoff and with opposite finite differences, 12 hops' r²SCAN prefactors moved by 0.08 of a decade (root mean square; 20%), but the harmonic approximation itself wasn't tested. Converged again in cells eight times as large, in r²SCAN at the lower cutoff, 61 barriers moved by 0.10 eV (root mean square; 12% of their mean), and most where the defect rearranges the film widely. Nine more had saddles whose filled level lay over r²SCAN's conduction edge or within 0.3 eV of it, and at least four of those ionised. Even with their electrons kept at the defect, the nine fell by 25% on average (17% in HSE06 at those structures), and two by over 75%. ", "lab_check": "Nothing that this method gives for defects in this film has been checked against measurements. Against six measured amorphous oxides with Sn or Mg, HSE06's gaps were on average 31% too narrow, and HISS's and DD-PBE0's 12 and 15% off (root mean squares). What follows is of the same method in oxides of In, Ga and Zn alone. We found no measured barrier or rate that is known to be this defect's, so these values are unchecked. Models of films' anneals and transistors' drift that were built on like calculations have missed their tests against measurements.", "cell": {"atoms": "Sn31 Zn31 O93", "side_Å": 12.39, "film's_density_g/cm³": 6.2}, "site": "cell 2, site 140 (Sn3), an O that was chosen at random, apart from its cell's others", "charges": [{"charge": "+2", "start": {"vacant_O_site_in_the_perfect_film,_which_isn't_the_chosen_one": {"its_metals_(and_how_many_O_each_has)": "Zn at 1.89 Å (5 O), Zn at 1.94 Å (5 O), Sn at 2.00 Å (6 O)", "Bader_charge_e": -1.28, "electron's_potential_energy_over_the_mean_at_O_eV": 1.06}}, "search": "11 relaxations at neighbouring places, 12 NEBs and 15 saddles", "hops": [{"hop": "the vacancy moves", "saddles_on_the_way": 1, "film's_change": {"furthest_move": "O by 1.55 Å", "move_over_0.5_Å": "1 O", "bonds_broken": "1 Sn–O and 2 Zn–O", "bonds_made": "2 Zn–O"}, "saddle": {"its_unstable_mode_moves_most": "O", "moving_O's_metals": "Zn at 1.87 Å (4 O), Zn at 1.92 Å (5 O), Zn at 2.08 Å (5 O)", "atoms_within_3.5_Å_of_the_moving_O_xyz": "O 0.00 0.00 0.00; Zn -0.15 0.66 1.74; Zn -0.85 -0.93 -1.45; Zn 1.86 -0.80 -0.48; Zn -1.25 1.90 -1.36; O 1.01 -0.98 -2.37; O 2.42 1.02 -1.14; O -0.01 -1.14 2.72; O 1.74 1.40 2.00; O -1.88 0.34 -2.54; O 1.29 -2.93 -0.16; Sn 0.75 -2.65 1.72; O -3.12 -0.96 -0.38; O 0.21 1.86 -2.81; Sn 2.39 2.45 0.23", "imaginary_wavenumber_cm⁻¹": 122}, "end": {"metals_about_the_emptied_site": "SnZn3"}, "end_over_the_start_eV": {"r²SCAN": 0.43, "HSE06": 0.44, "DD-PBE0": 0.44, "HISS": 0.44, "HSE06, relaxed": 0.43}, "barrier_eV": {"r²SCAN": 0.71, "HSE06": 0.73, "DD-PBE0": 0.74, "HISS": 0.79, "HSE06, relaxed": 0.73}, "barrier's_range_across_methods": {"eV": 0.09, "percent_of_their_mean": 12}, "zero-point_change_eV": -0.04, "rates": {"100 °C": {"prefactor_THz": 53.0, "log10_of_the_rate_per_second": {"r²SCAN": 4.2, "HSE06": 3.8, "DD-PBE0": 3.8, "HISS": 3.0, "HSE06, relaxed": 3.9}, "range_in_decades": 1.2}, "250 °C": {"prefactor_THz": 50.0, "log10_of_the_rate_per_second": {"r²SCAN": 6.9, "HSE06": 6.6, "DD-PBE0": 6.6, "HISS": 6.1, "HSE06, relaxed": 6.7}, "range_in_decades": 0.8}, "400 °C": {"prefactor_THz": 49.0, "log10_of_the_rate_per_second": {"r²SCAN": 8.4, "HSE06": 8.2, "DD-PBE0": 8.2, "HISS": 7.8, "HSE06, relaxed": 8.3}, "range_in_decades": 0.6}}}, {"hop": "the vacancy moves", "saddles_on_the_way": 1, "film's_change": {"furthest_move": "O by 2.03 Å", "move_over_0.5_Å": "1 O and 1 Zn", "bonds_broken": "1 Sn–O and 1 Zn–O", "bonds_made": "2 Zn–O"}, "saddle": {"its_unstable_mode_moves_most": "O", "moving_O's_metals": "Sn at 1.96 Å (5 O), Zn at 2.15 Å (4 O), Zn at 2.22 Å (5 O), Zn at 2.47 Å (5 O)", "atoms_within_3.5_Å_of_the_moving_O_xyz": "O 0.00 0.00 0.00; Sn 1.36 1.19 0.76; Zn 0.91 -1.95 0.00; Zn -1.97 0.65 -0.80; Zn -0.94 -0.74 2.16; O -0.88 -2.23 0.86; O -0.74 0.62 -2.53; O 0.80 0.09 2.62; O 1.37 2.18 -1.04; O 0.15 -2.17 -1.83; Sn 0.93 -0.54 -2.74; Zn -1.78 -2.33 -0.88; O 2.69 -1.82 0.65; O -1.84 2.63 -0.92; O 0.73 2.62 1.98; O -2.68 -0.97 -1.91", "imaginary_wavenumber_cm⁻¹": 114}, "end": {"metals_about_the_emptied_site": "Sn2Zn"}, "end_over_the_start_eV": {"r²SCAN": 0.76, "HSE06": 0.73, "DD-PBE0": 0.74, "HISS": 0.77, "HSE06, relaxed": 0.72}, "barrier_eV": {"r²SCAN": 1.04, "HSE06": 1.04, "DD-PBE0": 1.06, "HISS": 1.15, "HSE06, relaxed": 1.03}, "barrier's_range_across_methods": {"eV": 0.12, "percent_of_their_mean": 12}, "zero-point_change_eV": -0.02, "rates": {"100 °C": {"prefactor_THz": 31.0, "log10_of_the_rate_per_second": {"r²SCAN": -0.5, "HSE06": -0.6, "DD-PBE0": -0.8, "HISS": -2.1, "HSE06, relaxed": -0.4}, "range_in_decades": 1.7}, "250 °C": {"prefactor_THz": 30.0, "log10_of_the_rate_per_second": {"r²SCAN": 3.5, "HSE06": 3.4, "DD-PBE0": 3.3, "HISS": 2.4, "HSE06, relaxed": 3.6}, "range_in_decades": 1.2}, "400 °C": {"prefactor_THz": 30.0, "log10_of_the_rate_per_second": {"r²SCAN": 5.7, "HSE06": 5.7, "DD-PBE0": 5.6, "HISS": 4.8, "HSE06, relaxed": 5.8}, "range_in_decades": 0.9}}}, {"hop": "the vacancy moves", "saddles_on_the_way": 1, "film's_change": {"furthest_move": "O by 2.54 Å", "move_over_0.5_Å": "3 O", "bonds_broken": "2 Sn–O and 3 Zn–O", "bonds_made": "1 Sn–O and 4 Zn–O"}, "saddle": {"its_unstable_mode_moves_most": "O", "moving_O's_metals": "Zn at 1.89 Å (4 O), Sn at 2.22 Å (6 O), Zn at 2.46 Å (4 O)", "atoms_within_3.5_Å_of_the_moving_O_xyz": "O 0.00 0.00 0.00; Zn 0.51 -1.81 0.14; Sn 1.41 0.71 1.57; Zn -0.68 -0.07 -2.36; O 2.38 -0.95 0.58; O -0.26 0.49 2.72; O 2.39 1.66 0.03; Zn -1.36 1.96 1.69; Zn -1.73 -0.93 2.47; Sn 2.97 0.13 -1.16; O -0.49 3.17 0.29; O -2.99 1.33 0.69; O -0.37 1.76 -2.87; O -2.59 -0.33 -2.24; O 0.78 -3.20 -1.14", "imaginary_wavenumber_cm⁻¹": 129}, "end": {"metals_about_the_emptied_site": "Sn3"}, "end_over_the_start_eV": {"r²SCAN": 0.13, "HSE06": 0.07, "DD-PBE0": 0.07, "HISS": 0.01}, "barrier_eV": {"r²SCAN": 1.18, "HSE06": 1.19, "DD-PBE0": 1.2, "HISS": 1.27, "HSE06, relaxed": 1.19}, "barrier's_range_across_methods": {"eV": 0.09, "percent_of_their_mean": 7}, "zero-point_change_eV": -0.02, "rates": {"100 °C": {"prefactor_THz": 26.0, "log10_of_the_rate_per_second": {"r²SCAN": -2.5, "HSE06": -2.6, "DD-PBE0": -2.8, "HISS": -3.7, "HSE06, relaxed": -2.6}, "range_in_decades": 1.2}, "250 °C": {"prefactor_THz": 26.0, "log10_of_the_rate_per_second": {"r²SCAN": 2.1, "HSE06": 2.0, "DD-PBE0": 1.9, "HISS": 1.2, "HSE06, relaxed": 2.0}, "range_in_decades": 0.9}, "400 °C": {"prefactor_THz": 26.0, "log10_of_the_rate_per_second": {"r²SCAN": 4.6, "HSE06": 4.5, "DD-PBE0": 4.4, "HISS": 3.9, "HSE06, relaxed": 4.5}, "range_in_decades": 0.7}}, "notes": ["At the end, relaxing in HSE06 led to another structure, with a move of 1.7 Å, so that has no value."]}]}, {"charge": "0", "start": {"vacant_O_site_in_the_perfect_film": {"its_metals_(and_how_many_O_each_has)": "Sn at 2.07 Å (6 O), Sn at 2.07 Å (6 O), Sn at 2.09 Å (6 O)", "Bader_charge_e": -1.29, "electron's_potential_energy_over_the_mean_at_O_eV": -0.41}, "trapped_electrons": {"of_the_highest_filled_level": "Sn with 5 O has 13% (and gains 0.51 e), Sn with 5 O has 12% (and gains 0.50 e), Sn with 5 O has 6% (and gains 0.26 e)", "closest_of_those_metals": "Sn–Sn at 3.33 Å, against 3.26 in the perfect film"}}, "search": "13 relaxations at neighbouring places, 14 NEBs and 14 saddles", "ionising": "It can give electrons to the conduction band. In r²SCAN the lowest such way found has its top 0.35 eV over the start. That is only an upper bound, and has no rate, since the band lies well over its true edge at this k-point.", "hops": "None with a converged saddle and its electrons trapped all the way was found within about 3.5 eV, which doesn't show that there is none.", "notes": ["The search went on past any minimum in which its electrons stayed on the same two metals, or in the same lone pair of a Sn, Sb or Ge, and counted that as its own site."]}], "note_on_the_runs": "A run of rough relaxations has up to four, with the time of all and the steps of the longest.", "run_times": ["rough r²SCAN relaxations of a search, in our DFT code, 7 runs (154 atoms): 58 to 1,523 s each on 4 vCPUs (AMD EPYC, Intel Xeon).", "rough r²SCAN bands, with their saddles and descents, in our DFT code, 26 runs (154 atoms): 373 to 3,481 s each on 4 vCPUs (AMD EPYC, Intel Xeon).", "r²SCAN saddle search and single point, in our DFT code, 4 runs (154 atoms): 371 to 574 s each on 8 vCPUs (AMD EPYC, Intel Xeon).", "single points in HSE06, DD-PBE0, HISS, with the search for lower states, in our DFT code, 6 runs (154 atoms): 555 to 1,872 s each on 16 vCPUs (AMD EPYC, Intel Xeon).", "HSE06 saddle search and single point, in our DFT code, 3 runs (154 atoms): 552 to 615 s each on 16 vCPUs (AMD EPYC).", "r²SCAN relaxation and single point, in our DFT code, 3 runs (154 atoms): 224 to 470 s each on 8 vCPUs (AMD EPYC, Intel Xeon).", "HSE06 relaxation and single point, in our DFT code, 3 runs (154 atoms): 327 to 984 s each on 16 vCPUs (AMD EPYC, Intel Xeon).", "the whole cell's rough r²SCAN force constants, by finite differences, in our DFT code, 4 runs (154 atoms): 151 to 189 s each on one H100."]}